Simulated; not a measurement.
{"formula": "CaZnIn3", "space_group": "I4mm", "property": "plasma frequency and Fermi velocity", "method": {"name": "r²SCAN", "program": "The DFT code and BoltzTraP2 26.3.1", "known_error": "In our tests on 28 metals, its plasma frequencies missed the measured ones by 13% in the median and were mostly too high, most of all in the magnets Fe and FeSn, at 1.7 and 2.6 times the measured."}, "notes": ["BoltzTraP2 interpolated the bands from 161 irreducible k-points. The sums over the Fermi surface are at 300 K, without spin–orbit coupling. The plasma frequency is Drude's, unscreened. All electrons are taken to have one mean free path λ, which isn't calculated. Correlations that make electrons heavier are left out."], "values": {"plasma_frequency_eV": 4.84, "rms_fermi_velocity_1e5_m_per_s": 11.2, "resistivity_times_mean_free_path_1e-16_ohm_m2": 25.0, "lowest_plasma_frequency_eV": 2.79, "highest_plasma_frequency_eV": 5.59, "resistivity_times_mean_free_path_along_best_axis_1e-16_ohm_m2": 19.3, "resistivity_times_mean_free_path_along_worst_axis_1e-16_ohm_m2": 61.7}, "structure": {"cell": {"a": 4.515, "c": 12.136}, "sites": [["Ca", "2a", 0, 0, 0], ["Zn", "2a", 0, 0, 0.3977], ["In", "2a", 0, 0, 0.6094], ["In", "4b", 0, 0.5, 0.2678]], "relaxed_in": "r²SCAN", "starting_structure": "a guess, made by putting other elements into another crystal's structure, and relaxing or resizing it with learned potentials"}, "ground_state": {"method": "r²SCAN", "program": "dft", "energy_above_hull_meV_per_atom": 26, "magnetic_order": "none"}, "notes_on_the_results": {"notes": ["The plasma frequency is 5.59 eV in the ab plane and 2.79 along c, with a root mean square of 4.84. On their own k-mesh, these sums have 0.18 states per eV and atom at the Fermi level.", "The resistivity times λ is 19.3 × 10⁻¹⁶ Ω m² in the ab plane and 61.7 along c, with a harmonic mean of 25.0."]}, "run_times": {"this_property": ["r²SCAN single point with band energies, 3 runs (5 atoms, 400 k-points): from 12 s (bands at 65 k-points) to 31 s (bands at 320 k-points) on 4 vCPUs (Intel Xeon), summing to 61 s.", "BoltzTraP2, band interpolation and Boltzmann transport, 2 runs (5 atoms, 4 bands): 8 s (65 irreducible k-points) and 9 s (161 irreducible k-points) on 4 vCPUs (Intel Xeon).", "Together these used 5.2 vCPU-minutes."]}}